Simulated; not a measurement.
{"material": "Cc Cu₂GeSe₃(010) on F-43m BP(110)", "family": "junctions of semiconductors and insulators", "design": {"substrate": "BP", "film": "Cu2GeSe3", "fit": 1}, "method": "One abrupt interface between two stoichiometric slabs in vacuum, at 0 K, with the film strained to the substrate. Each crystal was relaxed beforehand in r²SCAN+rVV10 in VASP. The learned potential PET-MAD ranked its faces and endings, and with D3 chose the arrangement, and but for a ferromagnet set the film's thinning and inner displacements and each slab's far face, which DFT holds as they are. r²SCAN+rVV10 in our DFT code (PAW, 480 eV, dipole correction) relaxed up to 6 Å on each side of the interface, and the same atoms of each slab alone, for up to three pairs of endings. The values are those of the pair with the highest work of separation less what its two cuts cost in the potential. Band edges are those of the unstrained bulk crystals in HSE06, plus any spin–orbit shift from r²SCAN in VASP, lined up by the atoms' potentials in each slab's middle, and followed to the interface along any field there.", "check_against_measurements": {"summary": "The valence offsets were compared with published measurements on 103 pairs, whatever face was measured, and the conduction offsets on 40, many of them derived from measured gaps. They were 0.91 and 0.93 eV off (root mean square). Half of the valence offsets were within 0.38 eV, but 19 missed by over 1 eV, and the worst by 3.9 eV. Sorted afterwards, those with a face that is said to be made neutral by a partly filled plane, or with a warning of a field, did no better than predicting no change, and those with a gap of over 6 eV were about 1.2 eV off. The work and the dipole are unchecked. About a fifth of the library was added after this comparison: most of its magnets, ordered alloys and semimetals, every crystal of over 24 atoms, and those with Pr, Nd or a noble gas.", "properties": {"valence offset": {"bar": "missed, with a mean error in a change of 0.92 eV, against a bar of 0.35 and 1.76 for predicting no change", "least_change_taken_as_resolved": "0.95 eV"}, "conduction offset": {"bar": "missed, with a mean error in a change of 0.70 eV, against a bar of 0.35 and 1.42 for predicting no change", "least_change_taken_as_resolved": "0.95 eV"}}}, "known_limit": "Our DFT code often warns that a k-mesh, which is shifted off Γ, lacks the crystal's symmetry. For 107 bulk crystals with that warning, the HSE06 gaps were within 0.1 eV of VASP's. Its effect on the slabs is untested.", "warnings": ["Nothing tests whether the two crystals would react, or whether this interface could be grown. Other faces, endings or oxygen contents can give very different values."], "caution": "Some of these results are doubtful; see the notes after them.", "substrate": {"formula": "BP", "space_group": "F-43m", "lattice_lengths_A": [4.527, 4.527, 4.527], "face": "(110)", "cells_in_the_ending": 1, "outer_planes_before_relaxing": "BP, BP at 1.6 Å", "hse06_gap_eV": 1.95, "spin_orbit_coupling_included": false, "bare_ionisation_energy_eV": 6.09, "bare_electron_affinity_eV": 4.14}, "film": {"formula": "Cu2GeSe3", "space_group": "Cc", "lattice_lengths_A": [6.754, 11.783, 6.797], "face": "(010)", "cells_in_the_ending": 1, "outer_planes_before_relaxing": "CuGeSe₂, Cu₂Se₂ at 1.9 Å", "hse06_gap_eV": 0.48, "spin_orbit_coupling_included": true, "bare_ionisation_energy_eV": 5.32, "bare_electron_affinity_eV": 4.84}, "fit": "2 cells of Cu₂GeSe₃(010) on 6 of BP(110), with [101] along [1-1-1], in 86.9 Å² and 264 atoms; the film is strained by +0.6% and −0.3% in the plane and −0.1% along its normal", "values": {"valence_offset_eV": 0.26, "conduction_offset_eV": -1.21, "work_of_separation_J_per_m2": 1.27, "shortest_distance_across_A": 2.04, "interface_dipole_eV": -0.51, "alignment": "straddling (type I), with the lower conduction edge in Cu₂GeSe₃ and the higher valence edge in Cu₂GeSe₃"}, "standard_errors": {}, "definitions": {"valence_offset_eV": "The film's valence edge less the substrate's.", "conduction_offset_eV": "The film's conduction edge less the substrate's.", "work_of_separation_J_per_m2": "The energy to part the interface into two relaxed slabs, with the film still strained.", "shortest_distance_across_A": "The shortest distance between an atom of the substrate and one of the film.", "interface_dipole_eV": "How far joining raises the film's levels against the substrate's, from where a common vacuum level puts them."}, "search": ["the learned potential PET-MAD, with D3's dispersion, relaxed 32 placings, and has a work of separation of 1.34 J/m² for this one", "BP ends, before relaxing and in one cell of its face, in BP, BP at 1.6 Å", "Cu₂GeSe₃ ends, before relaxing and in one cell of its face, in CuGeSe₂, Cu₂Se₂ at 1.9 Å"], "other_endings": [], "bonding": "shortest distance across 2.04 Å (Se–B, the film's atom first); contacts within 1.17 times their covalent radii and 0.7 Å of both atoms' shortest: Se–B 4.6 per nm² at 2.04–2.21 Å, Ge–B 1.2 per nm² at 2.18 Å, Cu–P 2.3 per nm² at 2.21–2.37 Å, Cu–B 1.2 per nm² at 2.21 Å, Ge–P 2.3 per nm² at 2.31–2.53 Å, Se–P 1.2 per nm² at 2.50 Å", "structure": {"cell_A": [[6.402, 4.527, 0.0], [-6.402, 9.054, 0.0], [0.0, 0.0, 57.6]], "symbols": "B P B P B P B P B P B P B P B P B P B P B P B P B P B P B P B P B P B P B P B P B P B P B P B P B P B P B P B P B P B P B P B P B P B P B P B P B P B P B P B P B P B P B P B P B P B P B P B P B P B P B P B P B P B P B P B P B P B P B P B P B P B P B P B P B P B P B P B P B P B P B P B P B P B P B P B P B P B P B P B P B P B P B P B P Se Se Cu Ge Cu Se Se Cu Ge Cu Se Se Se Se Cu Ge Cu Se Se Cu Ge Cu Se Se Se Se Cu Ge Cu Se Se Cu Ge Cu Se Se Se Se Cu Ge Cu Se Se Cu Ge Cu Se Se Se Se Cu Ge Cu Se Se Cu Ge Cu Se Se Se Se Cu Ge Cu Se Se Cu Ge Cu Se Se Se Se Cu Ge Cu Se Se Cu Ge Cu Se Se Se Se Cu Ge Cu Se Se Cu Ge Cu Se Se", "substrate_atoms": 168, "positions_from_the_learned_potential_A": [[-1.6, 6.56, 7.03], [-3.2, 5.61, 6.56], [-3.2, 4.53, 8.28], [-1.6, 7.95, 8.3], [-1.6, 6.79, 9.91], [-3.2, 5.66, 9.9], [-3.2, 4.53, 11.5], [-1.6, 7.92, 11.5], [-1.6, 6.79, 13.1], [-3.2, 5.66, 13.1], [-3.2, 4.53, 14.7], [-1.6, 7.92, 14.7], [-1.6, 6.79, 16.3], [-3.2, 5.66, 16.3], [-3.2, 4.53, 17.91], [-1.6, 7.92, 17.91], [-1.6, 6.79, 19.51], [-3.2, 5.66, 19.51], [-3.2, 4.53, 21.11], [-1.6, 7.92, 21.11], [-1.6, 6.79, 22.71], [-3.2, 5.66, 22.72], [-3.19, 4.52, 24.33], [-1.6, 7.94, 24.3], [-1.6, 6.82, 25.92], [-3.18, 5.66, 25.95], [3.22, 8.94, 27.5], [-1.57, 8.09, 27.44], [-1.6, 11.08, 7.03], [-3.2, 10.14, 6.56], [-3.2, 9.06, 8.28], [4.8, 3.43, 8.3], [-1.6, 11.32, 9.91], [-3.2, 10.18, 9.9], [-3.2, 9.05, 11.5], [-1.6, 12.45, 11.5], [-1.6, 11.32, 13.1], [-3.2, 10.19, 13.1], [-3.2, 9.05, 14.7], [4.8, 3.4, 14.7], [-1.6, 11.32, 16.3], [-3.2, 10.19, 16.3], [-3.2, 9.05, 17.91], [4.8, 3.4, 17.91], [-1.6, 11.32, 19.51], [-3.2, 10.19, 19.51], [-3.2, 9.05, 21.11], [4.8, 3.4, 21.11], [-1.6, 11.31, 22.69], [-3.2, 10.19, 22.7], [-3.22, 9.05, 24.28], [4.8, 3.4, 24.28], [-1.63, 11.27, 25.83], [-3.25, 10.2, 25.85], [-3.19, 9.12, 27.46], [-1.69, 12.35, 27.4], [1.6, 2.03, 7.03], [0.0, 1.09, 6.56], [0.0, 0.0, 8.28], [1.6, 3.43, 8.3], [1.6, 2.26, 9.91], [0.0, 1.13, 9.9], [0.0, 0.0, 11.5], [1.6, 3.4, 11.5], [1.6, 2.26, 13.1], [-0.0, 1.13, 13.1], [0.0, 0.0, 14.7], [1.6, 3.4, 14.7], [1.6, 2.26, 16.3], [-0.0, 1.13, 16.3], [0.0, 0.0, 17.91], [1.6, 3.4, 17.91], [1.6, 2.26, 19.51], [-0.0, 1.13, 19.51], [0.0, 0.0, 21.11], [1.6, 3.4, 21.11], [1.6, 2.27, 22.71], [0.0, 1.13, 22.71], [-6.39, 9.05, 24.32], [1.58, 3.39, 24.32], [1.59, 2.3, 25.96], [-0.0, 1.1, 25.97], [0.01, 13.39, 27.53], [1.62, 3.5, 27.56], [1.6, 6.56, 7.03], [0.0, 5.61, 6.56], [0.0, 4.53, 8.28], [1.6, 7.95, 8.3], [1.6, 6.79, 9.91], [0.0, 5.66, 9.9], [-0.0, 4.53, 11.5], [1.6, 7.92, 11.5], [1.6, 6.79, 13.1], [-0.0, 5.66, 13.1], [-0.0, 4.53, 14.7], [1.6, 7.92, 14.7], [1.6, 6.79, 16.3], [-0.0, 5.66, 16.3], [-0.0, 4.53, 17.91], [1.6, 7.92, 17.91], [1.6, 6.79, 19.51], [-0.0, 5.66, 19.51], [-0.0, 4.53, 21.11], [1.6, 7.92, 21.11], [1.6, 6.79, 22.7], [0.0, 5.66, 22.71], [-0.01, 4.53, 24.31], [1.6, 7.92, 24.3], [1.59, 6.76, 25.89], [-0.03, 5.66, 25.91], [-0.0, 4.54, 27.53], [1.56, 7.98, 27.39], [1.6, 11.08, 7.03], [0.0, 10.14, 6.56], [0.0, 9.06, 8.28], [-4.8, 7.95, 8.3], [1.6, 11.32, 9.91], [0.0, 10.18, 9.9], [-0.0, 9.05, 11.5], [-4.8, 7.92, 11.5], [1.6, 11.32, 13.1], [0.0, 10.19, 13.1], [-0.0, 9.05, 14.7], [-4.8, 7.92, 14.7], [-4.8, 6.79, 16.3], [0.0, 10.19, 16.3], [-0.0, 9.05, 17.91], [-4.8, 7.92, 17.91], [1.6, 11.32, 19.51], [0.0, 10.19, 19.51], [-0.0, 9.05, 21.11], [-4.8, 7.92, 21.11], [1.6, 11.31, 22.7], [0.0, 10.19, 22.7], [0.01, 9.06, 24.29], [-4.79, 7.91, 24.29], [-4.76, 6.81, 25.89], [0.02, 10.21, 25.89], [0.08, 9.13, 27.48], [-4.77, 7.84, 27.56], [4.8, 6.56, 7.03], [3.2, 5.61, 6.56], [3.2, 4.53, 8.28], [-1.6, 3.43, 8.3], [4.8, 6.79, 9.91], [3.2, 5.66, 9.9], [3.2, 4.53, 11.5], [-1.6, 3.4, 11.5], [-1.6, 2.26, 13.1], [3.2, 5.66, 13.1], [3.2, 4.53, 14.7], [-1.6, 3.4, 14.7], [-1.6, 2.26, 16.3], [3.2, 5.66, 16.3], [3.2, 4.53, 17.91], [-1.6, 3.4, 17.91], [-1.6, 2.26, 19.51], [3.2, 5.66, 19.51], [3.2, 4.53, 21.11], [-1.6, 3.4, 21.11], [4.8, 6.79, 22.7], [3.2, 5.66, 22.7], [3.19, 4.52, 24.3], [-1.59, 3.39, 24.3], [-1.58, 2.25, 25.89], [3.21, 5.67, 25.88], [3.25, 4.56, 27.47], [-1.61, 3.31, 27.53], [0.3, 10.3, 50.95], [-2.89, 8.1, 51.04], [-5.04, 7.74, 50.16], [-1.9, 10.05, 50.28], [-2.23, 7.1, 48.95], [3.47, 2.52, 48.85], [0.22, 7.04, 48.81], [1.06, 2.51, 48.88], [-5.3, 8.22, 46.92], [-2.23, 10.37, 46.89], [0.21, 10.42, 46.89], [-2.93, 8.08, 46.88], [-2.92, 11.49, 44.89], [0.19, 7.02, 44.89], [-2.24, 6.98, 44.89], [1.12, 2.54, 44.87], [-5.35, 8.12, 42.97], [0.24, 10.41, 42.95], [-2.96, 8.15, 42.94], [-2.15, 10.39, 42.92], [-2.08, 7.07, 41.03], [0.96, 2.45, 41.01], [3.4, 2.49, 41.0], [0.28, 6.96, 41.0], [0.28, 10.36, 39.01], [-3.01, 8.15, 39.01], [-5.44, 8.11, 39.0], [-2.08, 10.46, 38.98], [-2.14, 6.99, 37.09], [3.44, 2.49, 37.07], [0.24, 7.02, 37.06], [1.06, 2.47, 37.03], [-5.29, 8.2, 35.15], [-2.24, 10.38, 35.12], [0.19, 10.41, 35.12], [-2.92, 8.09, 35.12], [3.48, 2.53, 33.17], [0.18, 7.06, 33.15], [-2.23, 7.04, 33.13], [1.12, 2.46, 33.16], [-5.46, 7.92, 30.92], [0.08, 10.26, 31.13], [-3.04, 8.08, 31.16], [-2.3, 10.27, 31.37], [-1.78, 6.95, 29.42], [1.55, 2.37, 29.45], [-2.62, 10.64, 28.96], [0.35, 5.91, 29.14], [0.3, 3.51, 50.95], [3.52, 5.83, 51.04], [1.36, 5.47, 50.16], [-1.9, 3.26, 50.28], [4.18, 4.84, 48.95], [-2.94, 4.78, 48.85], [0.22, 0.24, 48.81], [1.06, 9.3, 48.88], [1.11, 5.96, 46.92], [-2.23, 3.58, 46.89], [0.21, 3.63, 46.89], [3.47, 5.82, 46.88], [-2.92, 4.7, 44.89], [0.19, 0.23, 44.89], [4.16, 4.72, 44.89], [1.12, 9.33, 44.87], [1.06, 5.86, 42.97], [0.24, 3.62, 42.95], [3.44, 5.89, 42.94], [-2.15, 3.6, 42.92], [4.32, 4.81, 41.03], [0.96, 9.24, 41.01], [-3.01, 4.76, 41.0], [-6.13, 9.22, 41.0], [0.28, 3.56, 39.01], [3.4, 5.89, 39.01], [0.96, 5.85, 39.0], [-2.08, 3.67, 38.98], [4.26, 4.73, 37.09], [-2.96, 4.76, 37.07], [0.24, 0.23, 37.06], [1.06, 9.26, 37.03], [1.12, 5.94, 35.15], [-2.24, 3.59, 35.12], [0.19, 3.62, 35.12], [3.48, 5.83, 35.12], [-2.88, 4.77, 33.18], [-6.14, 9.19, 33.05], [4.25, 4.81, 33.07], [1.16, 9.38, 33.07], [1.16, 5.7, 31.49], [0.34, 3.52, 31.23], [3.43, 6.14, 31.23], [-2.07, 3.81, 31.16], [4.08, 5.9, 28.96], [0.93, 10.57, 28.87], [-3.23, 5.1, 29.44], [-0.05, 0.57, 29.41]], "relaxed_positions_A": [[-1.6, 6.56, 7.03], [-3.2, 5.61, 6.56], [-3.2, 4.53, 8.28], [-1.6, 7.95, 8.3], [-1.6, 6.79, 9.91], [-3.2, 5.66, 9.9], [-3.2, 4.53, 11.5], [-1.6, 7.92, 11.5], [-1.6, 6.79, 13.1], [-3.2, 5.66, 13.1], [-3.2, 4.53, 14.7], [-1.6, 7.92, 14.7], [-1.6, 6.79, 16.3], [-3.2, 5.66, 16.3], [-3.2, 4.53, 17.91], [-1.6, 7.92, 17.91], [-1.6, 6.79, 19.51], [-3.2, 5.66, 19.51], [-3.2, 4.53, 21.11], [-1.6, 7.92, 21.11], [-1.6, 6.79, 22.71], [-3.2, 5.65, 22.72], [-3.19, 4.52, 24.33], [-1.6, 7.94, 24.31], [-1.6, 6.81, 25.92], [-3.18, 5.66, 25.94], [3.22, 8.95, 27.48], [-1.58, 8.07, 27.43], [-1.6, 11.08, 7.03], [-3.2, 10.14, 6.56], [-3.2, 9.06, 8.28], [4.8, 3.43, 8.3], [-1.6, 11.32, 9.91], [-3.2, 10.18, 9.9], [-3.2, 9.05, 11.5], [-1.6, 12.45, 11.5], [-1.6, 11.32, 13.1], [-3.2, 10.19, 13.1], [-3.2, 9.05, 14.7], [4.8, 3.4, 14.7], [-1.6, 11.32, 16.3], [-3.2, 10.19, 16.3], [-3.2, 9.05, 17.91], [4.8, 3.4, 17.91], [-1.6, 11.32, 19.51], [-3.2, 10.19, 19.51], [-3.2, 9.05, 21.11], [4.8, 3.4, 21.11], [-1.6, 11.32, 22.69], [-3.2, 10.19, 22.7], [-3.22, 9.06, 24.29], [4.8, 3.4, 24.28], [-1.62, 11.28, 25.83], [-3.24, 10.21, 25.87], [-3.18, 9.13, 27.48], [-1.69, 12.37, 27.4], [1.6, 2.03, 7.03], [0.0, 1.09, 6.56], [0.0, 0.0, 8.28], [1.6, 3.43, 8.3], [1.6, 2.26, 9.91], [0.0, 1.13, 9.9], [0.0, 0.0, 11.5], [1.6, 3.4, 11.5], [1.6, 2.26, 13.1], [0.0, 1.13, 13.1], [0.0, 0.0, 14.7], [1.6, 3.4, 14.7], [1.6, 2.26, 16.3], [0.0, 1.13, 16.3], [0.0, 0.0, 17.91], [1.6, 3.4, 17.91], [1.6, 2.26, 19.51], [0.0, 1.13, 19.51], [0.0, 0.0, 21.11], [1.6, 3.4, 21.11], [1.6, 2.27, 22.71], [0.0, 1.13, 22.72], [-6.39, 9.05, 24.33], [1.58, 3.39, 24.33], [1.59, 2.3, 25.97], [-0.0, 1.1, 25.97], [0.0, 13.39, 27.54], [1.61, 3.48, 27.61], [1.6, 6.56, 7.03], [0.0, 5.61, 6.56], [0.0, 4.53, 8.28], [1.6, 7.95, 8.3], [1.6, 6.79, 9.91], [0.0, 5.66, 9.9], [0.0, 4.53, 11.5], [1.6, 7.92, 11.5], [1.6, 6.79, 13.1], [0.0, 5.66, 13.1], [0.0, 4.53, 14.7], [1.6, 7.92, 14.7], [1.6, 6.79, 16.3], [0.0, 5.66, 16.3], [0.0, 4.53, 17.91], [1.6, 7.92, 17.91], [1.6, 6.79, 19.51], [0.0, 5.66, 19.51], [0.0, 4.53, 21.11], [1.6, 7.92, 21.11], [1.6, 6.79, 22.71], [-0.0, 5.66, 22.71], [-0.01, 4.53, 24.31], [1.6, 7.92, 24.32], [1.59, 6.74, 25.9], [-0.03, 5.65, 25.92], [-0.01, 4.53, 27.55], [1.57, 7.96, 27.41], [1.6, 11.08, 7.03], [0.0, 10.14, 6.56], [0.0, 9.06, 8.28], [-4.8, 7.95, 8.3], [1.6, 11.32, 9.91], [0.0, 10.18, 9.9], [0.0, 9.05, 11.5], [-4.8, 7.92, 11.5], [1.6, 11.32, 13.1], [0.0, 10.19, 13.1], [0.0, 9.05, 14.7], [-4.8, 7.92, 14.7], [-4.8, 6.79, 16.3], [0.0, 10.19, 16.3], [0.0, 9.05, 17.91], [-4.8, 7.92, 17.91], [1.6, 11.32, 19.51], [0.0, 10.19, 19.51], [0.0, 9.05, 21.11], [-4.8, 7.92, 21.11], [1.6, 11.31, 22.7], [0.0, 10.19, 22.7], [0.01, 9.06, 24.31], [-4.79, 7.92, 24.3], [-4.76, 6.81, 25.9], [0.03, 10.23, 25.91], [0.08, 9.1, 27.47], [-4.78, 7.83, 27.58], [4.8, 6.56, 7.03], [3.2, 5.61, 6.56], [3.2, 4.53, 8.28], [-1.6, 3.43, 8.3], [4.8, 6.79, 9.91], [3.2, 5.66, 9.9], [3.2, 4.53, 11.5], [-1.6, 3.4, 11.5], [-1.6, 2.26, 13.1], [3.2, 5.66, 13.1], [3.2, 4.53, 14.7], [-1.6, 3.4, 14.7], [-1.6, 2.26, 16.3], [3.2, 5.66, 16.3], [3.2, 4.53, 17.91], [-1.6, 3.4, 17.91], [-1.6, 2.26, 19.51], [3.2, 5.66, 19.51], [3.2, 4.53, 21.11], [-1.6, 3.4, 21.11], [4.8, 6.79, 22.71], [3.2, 5.66, 22.7], [3.2, 4.52, 24.3], [-1.59, 3.39, 24.31], [-1.58, 2.25, 25.9], [3.22, 5.66, 25.88], [3.25, 4.57, 27.48], [-1.61, 3.32, 27.53], [0.32, 10.32, 50.99], [-2.87, 8.12, 51.08], [-5.02, 7.76, 50.2], [-1.88, 10.07, 50.32], [-2.21, 7.12, 48.99], [3.49, 2.54, 48.89], [0.23, 7.06, 48.85], [1.08, 2.53, 48.92], [-5.28, 8.24, 46.96], [-2.22, 10.39, 46.92], [0.23, 10.44, 46.93], [-2.91, 8.11, 46.92], [-2.91, 11.51, 44.93], [0.21, 7.04, 44.93], [-2.22, 7.0, 44.93], [1.14, 2.56, 44.9], [-5.33, 8.14, 43.01], [0.26, 10.44, 42.99], [-2.94, 8.17, 42.98], [-2.13, 10.41, 42.96], [-2.07, 7.09, 41.07], [0.98, 2.48, 41.04], [3.41, 2.51, 41.04], [0.3, 6.98, 41.04], [0.3, 10.38, 39.05], [-2.99, 8.17, 39.05], [-5.42, 8.14, 39.04], [-2.07, 10.49, 39.02], [-2.13, 7.01, 37.13], [3.46, 2.51, 37.11], [0.26, 7.04, 37.1], [1.07, 2.49, 37.07], [-5.27, 8.22, 35.18], [-2.22, 10.4, 35.16], [0.21, 10.44, 35.16], [-2.91, 8.11, 35.16], [3.5, 2.54, 33.21], [0.19, 7.08, 33.18], [-2.21, 7.04, 33.17], [1.13, 2.49, 33.19], [-5.5, 7.95, 30.98], [0.05, 10.28, 31.2], [-3.02, 8.06, 31.18], [-2.35, 10.26, 31.4], [-1.8, 6.93, 29.43], [1.62, 2.35, 29.5], [-2.55, 10.62, 28.98], [0.35, 5.94, 29.15], [0.32, 3.53, 50.99], [3.54, 5.86, 51.08], [1.38, 5.5, 50.2], [-1.88, 3.28, 50.32], [4.19, 4.86, 48.99], [-2.92, 4.8, 48.89], [0.23, 0.27, 48.85], [1.08, 9.32, 48.92], [1.12, 5.98, 46.96], [-2.22, 3.6, 46.92], [0.23, 3.65, 46.93], [3.49, 5.84, 46.92], [-2.91, 4.72, 44.93], [0.21, 0.25, 44.93], [4.18, 4.74, 44.93], [1.14, 9.35, 44.9], [1.08, 5.88, 43.01], [0.26, 3.65, 42.99], [3.46, 5.91, 42.98], [-2.13, 3.62, 42.96], [4.34, 4.83, 41.07], [0.98, 9.27, 41.04], [-2.99, 4.78, 41.04], [-6.11, 9.24, 41.04], [0.3, 3.59, 39.05], [3.41, 5.91, 39.05], [0.98, 5.87, 39.04], [-2.07, 3.7, 39.02], [4.28, 4.75, 37.13], [-2.94, 4.78, 37.11], [0.26, 0.25, 37.1], [1.07, 9.28, 37.07], [1.14, 5.96, 35.18], [-2.22, 3.61, 35.16], [0.21, 3.65, 35.16], [3.5, 5.85, 35.16], [-2.85, 4.76, 33.19], [-6.12, 9.2, 33.09], [4.29, 4.81, 33.13], [1.18, 9.4, 33.11], [1.11, 5.72, 31.48], [0.33, 3.52, 31.24], [3.42, 6.07, 31.26], [-2.11, 3.74, 31.16], [4.08, 5.9, 28.99], [0.9, 10.55, 28.93], [-3.24, 5.08, 29.45], [-0.03, 0.59, 29.42]], "largest_force_eV_per_A": 0.024}, "notes_on_the_results": {"warnings": ["The interface has rearranged, moving an atom of Cu in Cu₂GeSe₃ by 1.3 Å. The work includes that, and another search could end elsewhere."]}, "run_times": ["structure search with the learned potential PET-MAD and D3 (264 atoms): 698 s on 16 vCPUs (AMD EPYC).", "r²SCAN+rVV10 potentials and edges of a bulk crystal in our DFT code, 2 runs (2 to 12 atoms): 6 to 21 s each on 16 vCPUs (AMD EPYC, Intel Xeon).", "HSE06 band edges of a bulk crystal in our DFT code, 2 runs (2 to 12 atoms): 7 to 28 s each on 16 vCPUs (AMD EPYC, Intel Xeon).", "r²SCAN+rVV10 relaxation of a slab in our DFT code, 3 runs (96 to 264 atoms): 67 to 1,385 s each on 16 vCPUs (AMD EPYC, Intel Xeon).", "r²SCAN+rVV10 single point of a slab in our DFT code, 3 runs (96 to 264 atoms): 62 to 806 s each on 16 vCPUs (AMD EPYC, Intel Xeon)."]}